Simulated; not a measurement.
{"formula": "Hf5In3P", "space_group": "P6_3/mcm", "property": "plasma frequency and Fermi velocity", "method": {"name": "r²SCAN", "program": "The DFT code and BoltzTraP2 26.3.1", "known_error": "In our tests on 28 metals, its plasma frequencies missed the measured ones by 13% in the median and were mostly too high, most of all in the magnets Fe and FeSn, at 1.7 and 2.6 times the measured."}, "notes": ["BoltzTraP2 interpolated the bands from 360 irreducible k-points. The sums over the Fermi surface are at 300 K, without spin–orbit coupling. The plasma frequency is Drude's, unscreened. All electrons are taken to have one mean free path λ, which isn't calculated. Correlations that make electrons heavier are left out."], "values": {"plasma_frequency_eV": 2.96, "rms_fermi_velocity_1e5_m_per_s": 3.83, "resistivity_times_mean_free_path_1e-16_ohm_m2": 22.3, "lowest_plasma_frequency_eV": 2.13, "highest_plasma_frequency_eV": 4.16, "resistivity_times_mean_free_path_along_best_axis_1e-16_ohm_m2": 11.9, "resistivity_times_mean_free_path_along_worst_axis_1e-16_ohm_m2": 39.8}, "structure": {"cell": {"a": 8.501, "c": 5.953}, "sites": [["Hf", "4d", "1/3", "2/3", 0], ["Hf", "6g", 0.2463, 0, 0.25], ["In", "6g", 0.6027, 0, 0.25], ["P", "2b", 0, 0, 0]], "relaxed_in": "r²SCAN", "starting_structure": "a guess, made by putting other elements into another crystal's structure, and relaxing or resizing it with learned potentials"}, "ground_state": {"method": "r²SCAN", "program": "dft", "energy_above_hull_meV_per_atom": 0, "magnetic_order": "none"}, "notes_on_the_results": {"notes": ["The plasma frequency is 2.13 eV in the ab plane and 4.16 along c, with a root mean square of 2.96. On their own k-mesh, these sums have 0.47 states per eV and atom at the Fermi level.", "The resistivity times λ is 39.8 × 10⁻¹⁶ Ω m² in the ab plane and 11.9 along c, with a harmonic mean of 22.3."]}, "run_times": {"this_property": ["r²SCAN single point with band energies, 7 runs (18 atoms, 175 k-points): from 9 s (bands at 35 k-points) to 59 s (bands at 320 k-points) on 16 vCPUs, summing to 4.0 min.", "BoltzTraP2, band interpolation and Boltzmann transport, 4 runs (18 atoms): from 2 s (10 bands, 35 irreducible k-points) to 4 s (10 bands, 360 irreducible k-points) on 4 vCPUs (AMD EPYC), summing to 11 s.", "Together these used 66 vCPU-minutes."]}}